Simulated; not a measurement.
{"formula": "Fr2TlPdF6", "space_group": "Fm-3m", "property": "effective masses", "method": {"name": "r²SCAN without spin–orbit coupling or phonons, as the bare bands' conductivity masses, averaged over each edge's carriers at 300 K", "program": "The DFT code and BoltzTraP2 26.3.1", "known_error": "We have no test on magnets, whose masses depend strongly on the functional."}, "notes": ["The distance to the next band is the least at one k-point, among the states within 0.1 eV of the edge.", "The masses are averaged over magnetic domains.", "Spin–orbit coupling on its heavy atoms can change the masses markedly.", "The moments are held in their order, which a real crystal may have lost at 300 K. Another order, even of nearly the same energy, can halve or double a heavy mass.", "The remaining notes are on the crystal's structure and ground state.", "Nearly all the compounds of Fr from which the hull is built are copies of like elements' compounds, so a missing competing phase is likelier than usual.", "r²SCAN can choose the wrong magnetic order, or give one to a crystal that really has none."], "caution": "Some of these results are doubtful; see the notes after them.", "structure": {"cell": {"a": 9.345}, "sites": [["Fr", "8c", 0.25, 0.25, 0.25], ["Tl", "4a", 0, 0, 0], ["Pd", "4b", 0.5, 0.5, 0.5], ["F", "24e", 0.2804, 0, 0]], "relaxed_in": "r²SCAN", "starting_structure": "a guess, made by putting other elements into another crystal's structure, with its cell estimated from like compounds, by learned potentials and a fit to DFT's volumes"}, "values": {"electron_mass_mₑ": 0.87, "electron_density_of_states_mass_mₑ": 2.8, "effective_density_of_conduction_states_at_300_K_per_cm3": 1.2e+20, "distance_to_the_next_conduction_band_of_its_spin_eV": 0.49, "hole_mass_mₑ": 1.1, "hole_density_of_states_mass_mₑ": 1.6, "effective_density_of_valence_states_at_300_K_per_cm3": 5e+19, "distance_to_the_next_valence_band_of_its_spin_eV": 1.56}, "ground_state": {"method": "r²SCAN", "program": "dft", "energy_above_hull_meV_per_atom": 18, "magnetic_order": "antiferromagnetic", "kind_of_order_is_decided_in_this_method": false}, "notes_on_the_results": {"notes": ["The gap of these bands, 0.31 eV, is well under HSE06's, 1.62, so their edges may be other states than the real ones, or have other shapes.", "The magnetic cell is twice as large as the crystal's primitive cell. That folds the bands, so the next band can be the same one, brought from another wavevector.", "The remaining notes are on the crystal's structure and ground state.", "The magnetic order is undecided, since the lowest states are too close to rank with confidence.", "A distortion to a lower symmetry strains the crystal by up to 2.4% and shifts atoms by up to 0.09 Å, which is averaged out in the structure that is given.", "Without a U, the gap in r²SCAN of a compound with moments on an open d shell can be several times too narrow."]}, "run_times": {"this_property": ["r²SCAN single point with band energies, 6 runs (20 atoms, 108 k-points, spin-polarised): from 46 s (bands at 36 k-points) to 3.9 min (bands at 256 k-points) on 16 vCPUs (Intel Xeon), summing to 14 min.", "BoltzTraP2, band interpolation and Boltzmann transport (20 atoms, 4 bands, 455 irreducible k-points): 4 s on 4 vCPUs (AMD EPYC).", "Together these used 3.7 vCPU-hours."]}}